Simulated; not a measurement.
{"reaction": "ReF6 + BH3 → ReHF5 + BH2F", "what": "Exchange of ligands in the gas: F on Re changes places with H on the B of BH3.", "about": "One reaction of two uncharged molecules in the gas. The first is a precursor for atomic layer or chemical vapour deposition, a fragment of one or the product of its earlier exchanges, and the other a co-reactant, etchant, by-product or radical that it may meet. Such reactions run where doses overlap, and are only analogues of those on a surface. The reaction was listed by rule, so the same pair may react faster in another way, and its molecules may never have been made. Each is taken as a monomer, though some, such as BH3 and many of Al's, dimerise. Formulas show which atoms are joined, and no multiple bonds.", "method": {"program": "PySCF 2.15.1, in Gaussian basis sets with density fitting. Elements beyond Kr have scalar-relativistic core potentials, and lighter ones no relativity.", "search": "The learned potential OrbMol-v2 searched each molecule's shapes, conformers and spins. It sought the path from random guesses with the bonds half made, and by drawing the free molecules together, and followed each saddle down on both sides. Isomers of one complex are taken to interconvert freely.", "structures": "The lowest few forms of each molecule and the lowest path's saddles were relaxed in ωB97X-D3(BJ), in def2-TZVP with def2-SVP on C and H. So were that path's intermediates, and the reactants' complex and the deepest one where the potential binds them by over 34 kJ/mol, in one whole spin. That functional also gave the harmonic vibrations (by finite differences), the dipoles, the Mayer bond orders and the Hirshfeld charges, whose free atoms are spherical, spin-restricted Hartree–Fock ones.", "energies": "Single points on those structures in def2-TZVPD, with no counterpoise correction. ωB97M-V is the main method, and each molecule has the spin that is lowest in it. Open shells are unrestricted, and so is a singlet saddle, pair's complex or molecule with a partly filled d shell, where ωB97X-D3(BJ) finds that lower. Those states were tested for stability only in that functional, from which the others start. The d⁰ molecules of Cr, Ru and Os were tested too, unless a doubt says otherwise, but are taken as open shells only where all four functionals prefer that by 8 kJ/mol or more, since exact exchange favours it. Other singlet molecules are restricted and untested. r²SCAN has no exact exchange, and usually puts barriers too low. Spin–orbit coupling is left out, but for the levels of free O, OH and halogen atoms, which are from separate first-order PBE0 runs in our DFT code.", "CCSD(T)": "On restricted Hartree–Fock orbitals with a frozen core, in def2-TZVPP, plus MP2's change on going to def2-QZVPP. It isn't extrapolated to a complete basis. Transition metals' outer s and p shells, and the d shells of Ga to Br and In to I, are correlated in these valence bases with no counterpoise correction, which overbinds their saddles and complexes (by up to 26 kJ/mol, or 39%, in a few tests in MP2).", "thermal_terms": "Ideal gases at 1 bar, of rigid rotors with unscaled harmonic vibrations, each in one conformer. The entropy of modes under about 100 cm⁻¹ is damped by Grimme's formula. All the methods share these terms.", "rates": "Transition-state theory from the free reactants over each saddle, with Eckart's tunnelling. That is in series with their meeting, as hard spheres 5 Å across, and with the products' parting, by detailed balance with such a meeting (or for a single product, with its falling apart at kT/h). They're forward rates, in the limit of high pressure, with any complex in a steady state. An error of 10 kJ/mol changes one eightfold at 300 °C. The shared entropies' error can be tenfold too, and isn't in the spread."}, "known_errors": ["Against measurements on small molecules, ωB97M-V missed three of our five marks. Its reaction enthalpies are off by 7 kJ/mol on average (8%) in 27 cases with no transition metal, which passed, and by 20 (24%) in 14 with one, which missed. Its 16 rates of abstraction are off threefold on average, which passed. Its 12 other rates are off twentyfold, and their changes between like cases by 106%, which missed. The worst are its only two of transition metals: Ti(NMe2)4 with NH3 is ten million times too slow, for no known reason, and Fe(CO)4 with H2, which changes spin, 20,000 times too fast. Its 20 activation energies are off by 7 kJ/mol (42%), which missed. In that order CCSD(T), which lacks that Ti case, is off by 6%, 16%, elevenfold, eightfold and 21%. Four more cases have no calculated rate. Nearly all the rates are of silanes and germanes, and none is of Mo, W, Ru, Rh or Ir, nor of an exchange between centres, a silylation, an addition to an oxo or a transfer of O.", "In 47 random cases with a rate, most of them small, a separate search from other random starts gave one over ten times higher in 1 (2%), by 300,000 times, and over ten times lower in 2.", "DFT refines only the potential's lowest saddle for a stage, unless that fails. "], "molecules": {"ReF6": {"spin": "doublet", "reacting_bonds": ["Re–F 1.82 Å, order 1.07"], "charges_e": ["Re +0.92"], "dipole_D": 0.0, "symmetry_number": 24}, "BH3": {"spin": "singlet", "reacting_bonds": ["B–H 1.20 Å, order 0.98"], "charges_e": ["B +0.18"], "dipole_D": 0.0, "symmetry_number": 6}, "ReHF5": {"spin": "doublet", "reacting_bonds": ["Re–H 1.64 Å, order 0.95"], "charges_e": ["Re +0.83"], "dipole_D": 1.38, "symmetry_number": 1}, "BH2F": {"spin": "singlet", "reacting_bonds": ["B–F 1.32 Å, order 1.21"], "charges_e": ["B +0.26"], "dipole_D": 0.79, "symmetry_number": 2}}, "reaction_enthalpy_at_298_K_kJ_mol": {"ωB97M-V": -66.7, "PW6B95-D3(BJ)": -67.4, "PBE0-D3(BJ)": -64.1, "r²SCAN-D4": -46.9, "CCSD(T)": -73.9, "range": "27.0 kJ/mol, 42% of their mean size", "signs": "agree"}, "of_which_zero_point_kJ_mol": 7.7, "reaction_entropy_at_298_K_J_mol_K": 36.6, "ωB97M-V_reaction_free_energy_at_1_bar_kJ_mol": {"100 °C": -80.4, "200 °C": -83.9, "300 °C": -87.3, "400 °C": -90.6}, "paths": [{"whole_spin": "doublet", "tries": 192, "path": "The lowest found. A lower one may exist.", "stages": [{"saddle_between": "the reactants' complex and an intermediate with both the old and the new bonds, by descents in DFT", "imaginary_mode_cm-1": "273i", "enthalpy_over_the_free_reactants_at_298_K_kJ_mol": {"ωB97M-V": 29.6, "PW6B95-D3(BJ)": 23.2, "PBE0-D3(BJ)": 25.3, "r²SCAN-D4": 18.5, "CCSD(T)": 29.9, "range": "11.4 kJ/mol, 45% of their mean size", "signs": "agree"}, "of_which_zero_point_kJ_mol": 14.1, "entropy_at_298_K_J_mol_K": -128.6, "parting": ["Re–F 1.91 Å, order 0.76", "B–H 1.21 Å, order 0.87"], "forming": ["Re–H 2.58 Å, order 0.11", "B–F 1.84 Å, order 0.29"], "charge_on_the_first_reactants_atoms_e": 0.17, "spin_on_them": 1.0, "structure_Å": "Re 0.00 0.00 0.00; F -0.82 1.12 -1.20; F -0.45 1.08 1.39; F -1.59 -0.80 0.44; F 0.10 -1.30 -1.25; F 0.89 -1.12 1.16; F 1.55 1.11 0.09; B 2.45 0.81 -1.49; H 3.26 0.02 -1.10; H 1.48 0.38 -2.08; H 2.75 1.94 -1.75"}, {"saddle_between": "an intermediate with both the old and the new bonds and the products' complex, by descents in DFT", "imaginary_mode_cm-1": "138i", "enthalpy_over_the_free_reactants_at_298_K_kJ_mol": {"ωB97M-V": -39.1, "PW6B95-D3(BJ)": -44.2, "PBE0-D3(BJ)": -39.7, "r²SCAN-D4": -32.6, "CCSD(T)": -44.6, "range": "12.0 kJ/mol, 30% of their mean size", "signs": "agree"}, "of_which_zero_point_kJ_mol": 15.3, "entropy_at_298_K_J_mol_K": -132.2, "parting": ["Re–F 2.46 Å, order 0.16", "B–H 1.79 Å, order 0.14"], "forming": ["Re–H 1.67 Å, order 0.79", "B–F 1.37 Å, order 0.97"], "charge_on_the_first_reactants_atoms_e": -0.1, "spin_on_them": 1.01, "structure_Å": "Re 0.00 0.00 0.00; F -0.20 1.40 -1.20; F -1.48 1.69 1.00; F -1.66 -0.57 -0.57; F 0.69 -1.04 -1.35; F 1.01 -1.28 0.91; F 1.13 1.24 0.77; B -1.71 0.97 2.15; H -0.75 -0.37 1.44; H -2.71 0.31 2.17; H -0.99 1.20 3.07"}], "lowest_complexes_found": [{"what": "an intermediate with both the old and the new bonds", "enthalpy_over_the_free_reactants_at_298_K_kJ_mol": {"ωB97M-V": -49.7, "PW6B95-D3(BJ)": -62.6, "PBE0-D3(BJ)": -60.6, "r²SCAN-D4": -58.8, "range": "12.9 kJ/mol, 22% of their mean size", "signs": "agree"}, "entropy_at_298_K_J_mol_K": -142.1, "parting": ["Re–F 2.11 Å, order 0.41", "B–H 1.37 Å, order 0.39"], "forming": ["Re–H 1.76 Å, order 0.56", "B–F 1.46 Å, order 0.72"], "other_bonds_between_the_two": ["Re–B 2.58 Å, order 0.25"], "charge_on_the_first_reactants_atoms_e": -0.01, "spin_on_them": 1.01}]}], "rates": {"°C": [100, 200, 300, 400], "log10_rate_constant_cm3_per_molecule_and_s": {"ωB97M-V": [-17.3, -16.3, -15.6, -15.1], "PW6B95-D3(BJ)": [-16.4, -15.6, -15.0, -14.6], "PBE0-D3(BJ)": [-16.7, -15.8, -15.2, -14.8], "r²SCAN-D4": [-15.7, -15.1, -14.6, -14.2], "CCSD(T)": [-17.3, -16.3, -15.6, -15.1], "range": [1.6, 1.2, 1.0, 0.9]}, "ωB97M-V_log10_chance_per_collision": [-8.1, -7.1, -6.5, -6.0], "ωB97M-V_limited_at_300_°C_by": "a saddle", "ωB97M-V_tunnelling_factor_at_the_highest_saddle": [1.0, 1.0, 1.0, 1.0]}, "doubts": ["An open 5d shell has strong spin–orbit coupling, which is left out, and can move these energies by tens of kJ/mol."], "run_times": ["search over shapes, conformers and spins, with the learned potential OrbMol-v2, 4 runs (4 to 7 atoms): 12 to 22 s each on 4 vCPUs (AMD EPYC, Intel Xeon).", "ωB97X-D3(BJ) relaxations and vibrations, and single points in four functionals, in PySCF, 2 runs (7 atoms): 1,032 to 1,198 s each on 16 vCPUs (AMD EPYC).", "ωB97X-D3(BJ) relaxations and vibrations, and single points in four functionals, in PySCF, 2 runs (4 atoms): 14 to 30 s each on 4 vCPUs (AMD EPYC).", "search for a reaction's path, with the learned potential OrbMol-v2, 2 runs (11 atoms): 147 to 326 s each on 16 vCPUs (AMD EPYC, Intel Xeon).", "ωB97X-D3(BJ) saddle search and vibrations, and single points in four functionals, in PySCF, 2 runs (11 atoms): 3,973 to 4,131 s each on 8 vCPUs (AMD EPYC, Intel Xeon).", "ωB97X-D3(BJ) relaxation of a complex, its vibrations, and single points in four functionals, in PySCF (11 atoms): 2,091 s on 8 vCPUs (Intel Xeon).", "CCSD(T) in a triple-zeta basis, and MP2 in that and a quadruple-zeta one, in PySCF, 2 runs (11 atoms): 8,133 to 10,542 s each on 32 vCPUs (AMD EPYC).", "CCSD(T) in a triple-zeta basis, and MP2 in that and a quadruple-zeta one, in PySCF, 2 runs (7 atoms): 3,653 to 3,675 s each on 16 vCPUs (AMD EPYC).", "CCSD(T) in a triple-zeta basis, and MP2 in that and a quadruple-zeta one, in PySCF, 2 runs (4 atoms): 5 to 11 s each on 4 vCPUs (AMD EPYC)."]}